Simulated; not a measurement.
{"formula": "Mn2In9", "space_group": "P2_1/c", "property": "magnetic ground state among collinear orders", "method": {"name": "r²SCAN", "program": "dft", "known_error": "On metals of V to Ni other than oxides and halides in our tests, it told rightly whether a magnet has a net moment or is an antiferromagnet in 82 of 96, made strong magnets' net moments 14% too large on average, and gave moments to 13 of 22 that have no magnetic order. Its competing phases and elements may have used any of our builds. Put on one zero, their energies agreed within 0.13 meV per atom in nine of ten, but about one magnetic run in fifty ended in another state."}, "notes": ["The moments are spins alone, and a site's is that within a sphere whose radius is about 0.4 of its atom's shortest bond.", "A label such as In1 counts that element's sites, in the structure's order.", "Plain r²SCAN's moments in the antiferromagnetic metals that we tested were about right where the measured ones are large, but 1 to 2 μB too high where those are about 2 μB or less. Plain r²SCAN also gives moments, small or large, to many metals that have no magnetic order."], "caution": "Some of these results are doubtful; see the notes after them.", "values": {"magnetic_order": "antiferromagnetic", "kind_of_order_is_decided_in_this_method": true, "net_moment_μB_per_formula_unit": 0.0, "site_moments_μB": {"Mn": [3.82, -3.82], "In1": [0.04, -0.04]}, "list_of_orders": [{"order": "the ground state's order (spins opposed in none of the Mn–Mn pairs at 4.58 Å, all at 5.38 Å and all at 5.51 Å)", "energy_meV_per_magnetic_atom": -70}, {"order": "spins opposed in none of the Mn–Mn pairs at 4.58 Å, all at 5.38 Å and none at 5.51 Å", "energy_meV_per_magnetic_atom": -68}, {"order": "spins opposed in all of the Mn–Mn pairs at 4.58 Å, half at 5.38 Å and half at 5.51 Å", "energy_meV_per_magnetic_atom": -51}, {"order": "spins opposed in all of the Mn–Mn pairs at 4.58 Å, all at 5.38 Å and all at 5.51 Å", "energy_meV_per_magnetic_atom": -49}, {"order": "parallel spins", "energy_meV_per_magnetic_atom": 0}]}, "structure": {"cell": {"a": 7.148, "b": 7.136, "c": 10.281, "beta": 97.07}, "sites": [["Mn", "4e", 0.2718, 0.132, 0.8414], ["In", "2a", 0, 0, 0], ["In", "4e", 0.0748, 0.6865, 0.2237], ["In", "4e", 0.225, 0.1152, 0.5541], ["In", "4e", 0.3821, 0.7124, 0.4873], ["In", "4e", 0.3929, 0.0194, 0.2555]], "relaxed_in": "r²SCAN", "starting_structure": "a guess, made by putting other elements into a known structure and scaling its cell"}, "ground_state": {"method": "r²SCAN", "program": "dft", "energy_above_hull_meV_per_atom": 47}, "notes_on_the_results": {"notes": ["By their coarse meshes of k-points, the list's energies can be several meV off.", "Spins are parallel out to 4.71 Å, and opposed in all of the Mn–Mn pairs at 5.33 Å and in all at 5.41 Å. The spins form alternating (120) layers, 1.6 Å apart.", "This is the lowest state found from 13 collinear starts. The list's distances and energies, per Mn, are from rougher runs with fewer k-points, on the structure relaxed from parallel spins. With the two compared states relaxed and with the full k-points, this state lies 83 meV per Mn below parallel spins. The list leaves out further states, from −41 up."]}}